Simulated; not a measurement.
{"material": "Fd-3m MgCu₂(110) on Pbcn MgNb₂O₆(010)", "family": "metals on semiconductors and insulators", "design": {"substrate": "MgNb2O6", "film": "MgCu2", "fit": 1}, "method": "One abrupt interface between two stoichiometric slabs in vacuum, at 0 K, with the film strained to the substrate. Indices are on the axes of each space group's standard setting. Each crystal was relaxed beforehand in r²SCAN+rVV10 in VASP. The learned potential PET-MAD ranked its faces and endings, and with D3 chose the arrangement, and but for magnetic metals and some other magnets set the film's thinning and inner displacements and each slab's far face, which DFT holds as they are. r²SCAN+rVV10 in our DFT code (PAW, 480 eV, dipole correction) relaxed up to 6 Å on each side of the interface, and the same atoms of each slab alone, for up to three pairs of endings. The values are those of the pair with the highest work of separation less the cost of its two cuts, which is the potential's less what the bare slabs gain in DFT. Band edges are those of the unstrained bulk crystals in HSE06, plus any spin–orbit shift from r²SCAN in VASP, lined up by the atoms' potentials in each slab's middle, and followed to the interface along any field there.", "check_against_measurements": {"summary": "The barriers were compared with published measurements on 249 pairs, whatever face was measured and with a pair's two barriers related by its measured gap, and were 0.45 eV off for electrons and 0.53 for holes (root mean square), with the largest misses on wide gaps. Their differences between two substrates under one metal beat predicting none, though for electrons only narrowly without the gaps of over 5 eV, but those between two metals on one substrate didn't: they were 0.44 eV off against 0.38, though 70% of those measured at 0.2 eV or more had the right sign. The works were compared with those of 62 pairs, mostly from liquid drops on ceramics or glass and then raised by 28% (the median by which the solid metals' calculated surface energies exceed their liquids' measured surface tensions), and were 0.76 J/m² too high on average, most of all on nitrides, SiC and diamond, and their differences were worse than predicting none (1.04 against 0.54 J/m²). The dipole is unchecked. Where two metals' barriers were calculated to differ by 0.65 eV or more, the measured difference was typically a third of that, so a ranking of metals is the calculation's, and may not hold in real contacts. The 25 electron barriers that were calculated at 0.6 eV or less, with 1.5 eV or more for holes, were 0.5 eV too low on average. About a fifth of the library was added after this comparison: most of its magnets, ordered alloys and semimetals, every crystal of over 24 atoms, and those with Pr, Nd or a noble gas. Eleven electron barriers with those metals, seven of them Cr's, were then 0.77 eV off, or 0.43 without Cr on BN, which was 2.2 eV too low. Three more were stopped unfinished.", "properties": {"electron barrier": {"bar": "missed, with an error in a change of substrate of 0.63 eV, against a bar of 0.40 and 1.31 for predicting no change", "least_change_taken_as_resolved": "0.65 eV"}, "hole barrier": {"bar": "missed, with an error in a change of substrate of 0.80 eV, against a bar of 0.40 and 1.71 for predicting no change", "least_change_taken_as_resolved": "0.8 eV"}}, "failed": {"a barrier's change between two metals on one substrate": "an error of 0.44 eV, against a bar of 0.40 and 0.38 for predicting no change", "work of separation": "an error in a change of 1.04 J/m², against a bar of 0.45 and 0.54 for predicting no change"}}, "known_limit": "Against measurements of liquid metals on crystals with a gap, this method's works of separation did worse than predicting no change. They are those of ideal, clean faces, and can be many times the measured ones, above all on diamond, SiC and nitrides.", "warnings": ["Only those faces of MgNb₂O₆ that have small cells were tried, so it may have one of lower energy.", "Nothing tests how far the two crystals would react in time, or whether this interface could be grown. Other faces, endings or oxygen contents can give very different values."], "substrate": {"formula": "MgNb2O6", "space_group": "Pbcn", "lattice_lengths_A": [14.157, 5.684, 5.014], "face": "(010)", "cells_in_the_ending": 1, "outer_planes_before_relaxing": "O₆, MgNb₂ at 0.4 Å, MgNb₂ at 1.2 Å, O₆ at 1.6 Å", "on_the_relaxed_bare_face": "each element's outermost atom lies at a depth of 0.0 Å for O, 0.7 Å for Mg and 0.8 Å for Nb", "hse06_gap_eV": 5.18, "r2scan_rvv10_gap_without_spin_orbit_coupling_eV": 4.09, "spin_orbit_coupling_included": true, "bare_ionisation_energy_eV": 8.54, "bare_electron_affinity_eV": 3.35}, "film": {"formula": "MgCu2", "space_group": "Fd-3m", "lattice_lengths_A": [6.94, 6.94, 6.94], "face": "(110)", "cells_in_the_ending": 1, "outer_planes_before_relaxing": "Cu₂, Mg₂Cu₂ at 1.2 Å, Cu₂ at 2.5 Å", "on_the_relaxed_bare_face": "each element's outermost atom lies at a depth of 0.0 Å for Cu and 1.0 Å for Mg", "note": "The lattice lengths are the unstrained crystal's, and the bare levels the strained film's.", "bare_work_function_eV": 4.13}, "fit": "2 cells of MgCu₂(110) on 1 of MgNb₂O₆(010), with [1-10] along [001], in 71.0 Å² and 186 atoms; the film is strained by +2.2% and +2.0% in the plane and −1.2% along its normal", "values": {"electron_barrier_eV": 0.87, "hole_barrier_eV": 4.31, "work_of_separation_J_per_m2": 1.2, "shortest_distance_across_A": 1.89, "interface_dipole_eV": -0.09}, "standard_errors": {"work_of_separation_J_per_m2": 0.07, "electron_barrier_eV": 0.17, "hole_barrier_eV": 0.17, "interface_dipole_eV": 0.13, "shortest_distance_across_A": 0.05}, "definitions": {"electron_barrier_eV": "The substrate's conduction edge less the Fermi level.", "hole_barrier_eV": "The Fermi level less the substrate's valence edge.", "work_of_separation_J_per_m2": "The energy to part the interface into two relaxed slabs, with the film still strained.", "shortest_distance_across_A": "The shortest distance between an atom of the substrate and one of the film.", "interface_dipole_eV": "How far joining raises the film's levels against the substrate's, from where a common vacuum level puts them.", "standard_errors": "Rough allowances for tied endings, a field in a slab, charge in r²SCAN's bands or a semimetal's gap on the k-mesh. They aren't statistical, and leave out the method's own error."}, "search": ["the learned potential PET-MAD, with D3's dispersion, relaxed 30 placings of 3 pairs of endings, and has a work of separation of 1.49 J/m² for this one", "MgNb₂O₆ ends, before relaxing and in one cell of its face, in O₆, MgNb₂ at 0.4 Å, MgNb₂ at 1.2 Å, O₆ at 1.6 Å", "MgCu₂ ends, before relaxing and in one cell of its face, in Cu₂, Mg₂Cu₂ at 1.2 Å, Cu₂ at 2.5 Å"], "other_endings": ["in the same DFT with MgCu₂ ending in Mg₂Cu₂, Cu₂ at 1.2 Å, Mg₂Cu₂ at 2.5 Å, which ranks 0.00 J/m² behind: electron barrier 0.52 eV, hole barrier 4.66 eV, dipole +0.08 eV and work of separation 1.19 J/m², with a bare work function of 3.96 eV for MgCu₂ and Mg–O nearest across (its joined cell's furthest atom, of O, moved 1.68 Å; less sure, for a rearranged joined cell and the start of a reaction or of mixing)", "in the same DFT with MgCu₂ ending in Cu, Mg₂Cu₂ at 1.2 Å, Cu₂ at 2.5 Å (the cut goes through a plane of Cu₂, and leaves it partly filled, with Cu), which ranks 0.15 J/m² behind: electron barrier 0.52 eV, hole barrier 4.66 eV, dipole +0.16 eV and work of separation 1.07 J/m², with a bare work function of 4.03 eV for MgCu₂ and Cu–O nearest across (its joined cell's furthest atom, of O, moved 1.75 Å; less sure, for a rearranged joined cell and the start of a reaction or of mixing)", "another pair of endings ties with the first, in this ranking or in the potential's alone, so its values could have come first"], "bonding": "shortest distance across 1.89 Å (Cu–O, the film's atom first); contacts within 1.17 times their covalent radii and 0.7 Å of both atoms' shortest: Cu–O 7.0 per nm² at 1.89–2.28 Å, Mg–O 2.8 per nm² at 2.07–2.14 Å, Cu–Nb 4.2 per nm² at 2.52–3.31 Å", "structure": {"cell_A": [[5.014, 0.0, 0.0], [0.0, 14.157, 0.0], [0.0, 0.0, 44.8]], "symbols": "O O O O O O Mg Nb Nb Nb Nb Mg O O O O O O O O O O O O Mg Nb Nb Nb Nb Mg O O O O O O O O O O O O Mg Nb Nb Nb Nb Mg O O O O O O O O O O O O Mg Nb Nb Nb Nb Mg O O O O O O O O O O O O Mg Nb Nb Nb Nb Mg O O O O O O O O O O O O Mg Nb Nb Nb Nb Mg O O O O O O O O O O O O Mg Nb Nb Nb Nb Mg O O O O O O Mg Mg Cu Cu Cu Cu Mg Mg Cu Cu Cu Cu Mg Mg Cu Cu Cu Cu Mg Mg Cu Cu Cu Cu Mg Mg Cu Cu Cu Cu Mg Mg Cu Cu Cu Cu Mg Mg Cu Cu Cu Cu Mg Mg Cu Cu Cu Cu Mg Mg Cu Cu Cu Cu Mg Mg Cu Cu Cu Cu", "substrate_atoms": 126, "positions_from_the_learned_potential_A": [[2.48, 12.82, 6.94], [0.02, 1.33, 6.93], [2.83, 8.29, 7.09], [4.68, 5.86, 7.1], [4.82, 10.65, 7.08], [2.7, 3.51, 7.07], [1.25, 7.08, 7.6], [1.22, 11.85, 7.75], [1.28, 2.31, 7.74], [3.79, 9.37, 8.16], [3.72, 4.78, 8.16], [3.76, 14.15, 8.18], [2.22, 10.54, 8.69], [0.28, 3.61, 8.69], [0.31, 13.08, 8.71], [2.19, 1.08, 8.71], [0.36, 8.43, 8.68], [2.14, 5.73, 8.69], [4.64, 5.75, 9.86], [2.88, 8.4, 9.86], [4.62, 1.17, 9.9], [2.89, 12.98, 9.9], [2.84, 3.6, 9.96], [4.68, 10.55, 9.96], [1.25, 14.16, 10.24], [1.21, 4.85, 10.37], [1.29, 9.31, 10.37], [3.76, 2.26, 11.05], [3.76, 11.9, 11.05], [3.76, 7.08, 11.17], [0.38, 3.47, 11.45], [2.13, 10.68, 11.45], [2.06, 5.97, 11.49], [0.44, 8.19, 11.49], [2.16, 1.33, 11.54], [0.35, 12.82, 11.54], [2.87, 12.81, 12.72], [4.65, 1.34, 12.72], [2.95, 8.2, 12.77], [4.57, 5.96, 12.77], [4.61, 10.7, 12.83], [2.91, 3.46, 12.83], [1.25, 7.08, 13.06], [1.24, 11.9, 13.17], [1.26, 2.26, 13.17], [3.75, 9.33, 13.92], [3.77, 4.82, 13.92], [3.76, 0.0, 14.03], [2.1, 10.53, 14.26], [0.4, 3.62, 14.26], [0.44, 13.04, 14.32], [2.07, 1.12, 14.32], [0.36, 8.42, 14.37], [2.15, 5.73, 14.37], [4.65, 5.73, 15.56], [2.87, 8.42, 15.56], [4.57, 1.12, 15.61], [2.95, 13.04, 15.61], [2.91, 3.62, 15.67], [4.61, 10.53, 15.67], [1.25, 0.0, 15.9], [1.26, 4.82, 16.01], [1.24, 9.33, 16.01], [3.77, 2.26, 16.76], [3.75, 11.9, 16.76], [3.76, 7.08, 16.87], [0.4, 3.46, 17.11], [2.1, 10.7, 17.11], [2.07, 5.96, 17.16], [0.44, 8.2, 17.16], [2.15, 1.34, 17.21], [0.36, 12.81, 17.21], [2.87, 12.81, 18.41], [4.65, 1.34, 18.41], [2.95, 8.2, 18.45], [4.57, 5.96, 18.45], [4.61, 10.7, 18.51], [2.91, 3.46, 18.51], [1.25, 7.08, 18.75], [1.24, 11.9, 18.86], [1.26, 2.26, 18.86], [3.75, 9.33, 19.6], [3.77, 4.82, 19.6], [3.76, 0.0, 19.71], [2.1, 10.53, 19.95], [0.4, 3.62, 19.95], [0.44, 13.04, 20.0], [2.07, 1.12, 20.0], [0.36, 8.42, 20.05], [2.15, 5.73, 20.05], [4.64, 5.75, 21.29], [2.86, 8.39, 21.28], [4.58, 1.12, 21.29], [2.95, 13.05, 21.28], [2.91, 3.64, 21.35], [4.63, 10.52, 21.33], [1.27, 0.01, 21.54], [1.26, 4.86, 21.67], [1.25, 9.29, 21.68], [3.78, 2.28, 22.39], [3.79, 11.9, 22.36], [3.74, 7.05, 22.58], [0.42, 3.45, 22.79], [2.14, 10.7, 22.76], [2.03, 5.92, 22.93], [0.41, 8.23, 22.92], [2.17, 1.36, 22.9], [0.39, 12.82, 22.85], [2.91, 12.81, 24.04], [4.66, 1.38, 24.08], [2.9, 8.13, 24.15], [4.56, 5.99, 24.28], [4.69, 10.69, 24.12], [2.88, 3.52, 24.22], [1.24, 7.09, 24.54], [1.31, 11.87, 24.44], [1.24, 2.31, 24.49], [3.86, 9.31, 25.1], [3.67, 4.82, 25.32], [3.77, 0.02, 25.14], [2.25, 10.54, 25.5], [0.32, 3.64, 25.53], [0.38, 13.01, 25.55], [2.19, 1.2, 25.65], [0.21, 8.31, 25.94], [2.26, 5.93, 26.06], [2.73, 6.45, 37.86], [0.22, 8.43, 37.87], [1.48, 10.98, 37.76], [3.99, 10.98, 37.76], [0.23, 5.78, 36.91], [2.73, 9.1, 36.91], [0.23, 10.13, 35.51], [2.74, 11.83, 35.51], [3.99, 7.44, 35.58], [1.48, 7.44, 35.58], [2.74, 9.21, 34.41], [0.23, 5.67, 34.41], [2.73, 6.56, 33.2], [0.23, 8.31, 33.2], [1.48, 10.98, 33.2], [3.99, 10.98, 33.19], [0.22, 5.66, 31.91], [2.73, 9.18, 31.93], [0.2, 10.0, 30.8], [2.73, 11.82, 30.92], [3.98, 7.41, 30.67], [1.47, 7.41, 30.7], [2.68, 9.09, 29.43], [0.24, 5.75, 29.35], [2.77, 6.44, 28.04], [0.12, 8.51, 27.97], [1.39, 11.1, 28.71], [3.94, 11.06, 28.62], [0.62, 5.14, 27.01], [2.55, 9.7, 27.22], [2.73, 13.53, 37.86], [0.22, 1.35, 37.87], [1.48, 3.9, 37.76], [3.99, 3.9, 37.76], [0.23, 12.86, 36.91], [2.73, 2.02, 36.91], [0.23, 3.05, 35.51], [2.74, 4.75, 35.51], [3.99, 0.36, 35.58], [1.48, 0.36, 35.58], [2.74, 2.13, 34.41], [0.23, 12.75, 34.41], [2.73, 13.64, 33.2], [0.23, 1.24, 33.2], [1.48, 3.9, 33.2], [3.99, 3.9, 33.19], [0.24, 12.74, 32.03], [2.73, 2.18, 32.01], [0.22, 3.07, 30.87], [2.76, 4.84, 30.77], [3.99, 0.39, 30.94], [1.49, 0.4, 30.87], [2.86, 2.08, 29.63], [0.16, 12.88, 29.68], [2.72, 13.6, 28.56], [0.19, 1.27, 28.49], [1.54, 3.75, 28.65], [4.0, 3.89, 28.32], [0.12, 12.89, 27.4], [2.73, 1.98, 27.31]], "relaxed_positions_A": [[2.48, 12.82, 6.94], [0.02, 1.33, 6.93], [2.83, 8.29, 7.09], [4.68, 5.86, 7.1], [4.82, 10.65, 7.08], [2.7, 3.51, 7.07], [1.25, 7.08, 7.6], [1.22, 11.85, 7.75], [1.28, 2.31, 7.74], [3.79, 9.37, 8.16], [3.72, 4.78, 8.16], [3.76, 14.15, 8.18], [2.22, 10.54, 8.69], [0.28, 3.61, 8.69], [0.31, 13.08, 8.71], [2.19, 1.08, 8.71], [0.36, 8.43, 8.68], [2.14, 5.73, 8.69], [4.64, 5.75, 9.86], [2.88, 8.4, 9.86], [4.62, 1.17, 9.9], [2.89, 12.98, 9.9], [2.84, 3.6, 9.96], [4.68, 10.55, 9.96], [1.25, 14.16, 10.24], [1.21, 4.85, 10.37], [1.29, 9.31, 10.37], [3.76, 2.26, 11.05], [3.76, 11.9, 11.05], [3.76, 7.08, 11.17], [0.38, 3.47, 11.45], [2.13, 10.68, 11.45], [2.06, 5.97, 11.49], [0.44, 8.19, 11.49], [2.16, 1.33, 11.54], [0.35, 12.82, 11.54], [2.87, 12.81, 12.72], [4.65, 1.34, 12.72], [2.95, 8.2, 12.77], [4.57, 5.96, 12.77], [4.61, 10.7, 12.83], [2.91, 3.46, 12.83], [1.25, 7.08, 13.06], [1.24, 11.9, 13.17], [1.26, 2.26, 13.17], [3.75, 9.33, 13.92], [3.77, 4.82, 13.92], [3.76, 0.0, 14.03], [2.1, 10.53, 14.26], [0.4, 3.62, 14.26], [0.44, 13.04, 14.32], [2.07, 1.12, 14.32], [0.36, 8.42, 14.37], [2.15, 5.73, 14.37], [4.65, 5.73, 15.56], [2.87, 8.42, 15.56], [4.57, 1.12, 15.61], [2.95, 13.04, 15.61], [2.91, 3.62, 15.67], [4.61, 10.53, 15.67], [1.25, 0.0, 15.9], [1.26, 4.82, 16.01], [1.24, 9.33, 16.01], [3.77, 2.26, 16.76], [3.75, 11.9, 16.76], [3.76, 7.08, 16.87], [0.4, 3.46, 17.11], [2.1, 10.7, 17.11], [2.07, 5.96, 17.16], [0.44, 8.2, 17.16], [2.15, 1.34, 17.21], [0.36, 12.81, 17.21], [2.87, 12.81, 18.41], [4.65, 1.34, 18.41], [2.95, 8.2, 18.45], [4.57, 5.96, 18.45], [4.61, 10.7, 18.51], [2.91, 3.46, 18.51], [1.25, 7.08, 18.75], [1.24, 11.9, 18.86], [1.26, 2.26, 18.86], [3.75, 9.33, 19.6], [3.77, 4.82, 19.6], [3.76, 0.0, 19.71], [2.1, 10.53, 19.95], [0.4, 3.62, 19.95], [0.44, 13.04, 20.0], [2.07, 1.12, 20.0], [0.36, 8.42, 20.05], [2.15, 5.73, 20.05], [4.65, 5.74, 21.26], [2.85, 8.41, 21.25], [4.57, 1.13, 21.27], [2.95, 13.03, 21.26], [2.91, 3.64, 21.35], [4.62, 10.52, 21.33], [1.26, 0.01, 21.58], [1.27, 4.83, 21.71], [1.24, 9.32, 21.71], [3.76, 2.25, 22.42], [3.79, 11.92, 22.4], [3.74, 7.06, 22.58], [0.4, 3.47, 22.78], [2.13, 10.69, 22.77], [2.05, 5.93, 22.92], [0.41, 8.23, 22.91], [2.16, 1.35, 22.88], [0.38, 12.82, 22.84], [2.89, 12.84, 24.02], [4.67, 1.35, 24.04], [2.89, 8.13, 24.16], [4.58, 5.99, 24.24], [4.68, 10.73, 24.14], [2.86, 3.48, 24.2], [1.24, 7.09, 24.57], [1.3, 11.85, 24.5], [1.25, 2.34, 24.54], [3.85, 9.29, 25.14], [3.67, 4.86, 25.29], [3.76, 0.02, 25.14], [2.26, 10.58, 25.54], [0.27, 3.59, 25.56], [0.38, 13.03, 25.58], [2.18, 1.19, 25.67], [0.26, 8.33, 25.92], [2.23, 5.89, 26.04], [2.72, 6.44, 37.97], [0.22, 8.41, 37.97], [1.47, 10.97, 37.86], [3.98, 10.97, 37.86], [0.22, 5.77, 37.01], [2.73, 9.09, 37.01], [0.22, 10.12, 35.61], [2.73, 11.81, 35.61], [3.98, 7.43, 35.68], [1.47, 7.43, 35.68], [2.73, 9.2, 34.52], [0.22, 5.66, 34.52], [2.73, 6.55, 33.3], [0.22, 8.3, 33.3], [1.47, 10.97, 33.3], [3.98, 10.97, 33.3], [0.21, 5.67, 32.02], [2.74, 9.15, 32.04], [0.19, 9.97, 30.84], [2.71, 11.79, 30.97], [3.98, 7.41, 30.73], [1.46, 7.4, 30.78], [2.66, 9.13, 29.56], [0.27, 5.71, 29.47], [2.8, 6.39, 28.04], [0.13, 8.48, 27.98], [1.38, 11.08, 28.69], [3.93, 11.07, 28.64], [0.5, 5.24, 27.12], [2.6, 9.58, 27.3], [2.72, 13.52, 37.97], [0.22, 1.34, 37.97], [1.47, 3.89, 37.86], [3.98, 3.89, 37.86], [0.22, 12.84, 37.01], [2.73, 2.01, 37.01], [0.22, 3.04, 35.61], [2.73, 4.73, 35.61], [3.98, 0.35, 35.68], [1.47, 0.35, 35.68], [2.73, 2.12, 34.52], [0.22, 12.74, 34.52], [2.73, 13.63, 33.3], [0.22, 1.22, 33.3], [1.47, 3.89, 33.3], [3.98, 3.89, 33.3], [0.24, 12.73, 32.11], [2.72, 2.17, 32.08], [0.22, 3.08, 30.92], [2.75, 4.86, 30.8], [3.99, 0.37, 31.01], [1.49, 0.39, 30.95], [2.83, 2.06, 29.69], [0.18, 12.85, 29.74], [2.72, 13.58, 28.61], [0.21, 1.28, 28.55], [1.56, 3.75, 28.64], [4.03, 3.84, 28.42], [0.14, 12.89, 27.45], [2.74, 1.93, 27.37]], "largest_force_eV_per_A": 0.04}, "run_times": ["structure search with the learned potential PET-MAD and D3 (186 atoms): 639 s on 16 vCPUs (AMD EPYC).", "r²SCAN+rVV10 potentials and edges of a bulk crystal in our DFT code (36 atoms): 7 s on 16 vCPUs (AMD EPYC).", "HSE06 band edges of a bulk crystal in our DFT code (36 atoms): 15 s on 60 vCPUs (AMD EPYC).", "r²SCAN+rVV10 relaxation of a slab in our DFT code, 7 runs (60 to 186 atoms): 66 to 2,261 s each on 16 vCPUs (AMD EPYC, Intel Xeon).", "r²SCAN+rVV10 single point of a slab in our DFT code, 7 runs (60 to 186 atoms): 47 to 372 s each on 16 vCPUs (AMD EPYC, Intel Xeon)."]}